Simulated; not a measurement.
{"material": "I4/mmm Ca₂ZnN₂(001) on P4/nmm BiOI(001)", "family": "junctions of semiconductors and insulators", "design": {"substrate": "BiOI", "film": "Ca2ZnN2", "fit": 1}, "method": "One abrupt interface between two stoichiometric slabs in vacuum, at 0 K, with the film strained to the substrate. Indices are on the axes of each space group's standard setting. Each crystal was relaxed beforehand in r²SCAN+rVV10 in VASP. The learned potential PET-MAD ranked its faces and endings, and with D3 chose the arrangement, and but for magnetic metals and some other magnets set the film's thinning and inner displacements and each slab's far face, which DFT holds as they are. r²SCAN+rVV10 in our DFT code (PAW, 480 eV, dipole correction) relaxed up to 6 Å on each side of the interface, and the same atoms of each slab alone, for up to three pairs of endings. The values are those of the pair with the highest work of separation less the cost of its two cuts, which is the potential's less what the bare slabs gain in DFT. Band edges are those of the unstrained bulk crystals in HSE06, plus any spin–orbit shift, lined up by the atoms' potentials in each slab's middle, and followed to the interface along any field there. The spin–orbit shifts of BiOI are HSE06's own, on that build. They're how far the whole zone's edges move, against the mean potential, when the coupling is turned on. The spin–orbit shifts of Ca₂ZnN₂ are from r²SCAN in VASP.", "check_against_measurements": {"summary": "The valence offsets were compared with published measurements on 103 pairs, whatever face was measured, and the conduction offsets on 40, many of them derived from measured gaps. They were 0.91 and 0.93 eV off (root mean square). Half of the valence offsets were within 0.38 eV, but 19 missed by over 1 eV, and the worst by 3.9 eV. Sorted afterwards, those with a face that is said to be made neutral by a partly filled plane, or with a warning of a field, did no better than predicting no change, and those with a gap of over 6 eV were about 1.2 eV off. The work and the dipole are unchecked. About a fifth of the library was added after this comparison: most of its magnets, ordered alloys and semimetals, every crystal of over 24 atoms, and those with Pr, Nd or a noble gas.", "properties": {"valence offset": {"bar": "missed, with a mean error in a change of 0.92 eV, against a bar of 0.35 and 1.76 for predicting no change", "least_change_taken_as_resolved": "0.95 eV"}, "conduction offset": {"bar": "missed, with a mean error in a change of 0.70 eV, against a bar of 0.35 and 1.42 for predicting no change", "least_change_taken_as_resolved": "0.95 eV"}}}, "known_limit": "Our DFT code often warns that a k-mesh, which is shifted off Γ, lacks the crystal's symmetry. For 107 bulk crystals with that warning, the HSE06 gaps were within 0.1 eV of VASP's. Its effect on the slabs is untested.", "warnings": ["Nothing tests how far the two crystals would react in time, or whether this interface could be grown. Other faces, endings or oxygen contents can give very different values."], "caution": "Some of these results are doubtful; see the notes after them.", "substrate": {"formula": "BiOI", "space_group": "P4/nmm", "lattice_lengths_A": [3.995, 3.995, 9.234], "face": "(001)", "cells_in_the_ending": 1, "outer_planes_before_relaxing": "I, Bi at 1.8 Å", "on_the_relaxed_bare_face": "each element's outermost atom lies at a depth of 0.0 Å for I, 1.9 Å for Bi and 3.1 Å for O", "hse06_gap_eV": 1.89, "r2scan_rvv10_gap_without_spin_orbit_coupling_eV": 1.91, "spin_orbit_coupling_included": true, "bare_ionisation_energy_eV": 6.88, "bare_electron_affinity_eV": 4.99}, "film": {"formula": "Ca2ZnN2", "space_group": "I4/mmm", "lattice_lengths_A": [3.563, 3.563, 12.53], "face": "(001)", "cells_in_the_ending": 1, "outer_planes_before_relaxing": "CaN, Zn at 2.0 Å", "on_the_relaxed_bare_face": "each element's outermost atom lies at a depth of 0.0 Å for Ca, 0.2 Å for N and 2.0 Å for Zn", "note": "The lattice lengths are the unstrained crystal's, and the bare levels the strained film's.", "hse06_gap_eV": 1.6, "r2scan_rvv10_gap_without_spin_orbit_coupling_eV": 0.94, "spin_orbit_coupling_included": true, "bare_ionisation_energy_eV": 2.55, "bare_electron_affinity_eV": 0.96}, "fit": "5 cells of Ca₂ZnN₂(001) on 4 of BiOI(001), with [120] along [100], in 63.8 Å² and 148 atoms; the film is strained by +0.3% and +0.3% in the plane and −0.1% along its normal", "values": {"valence_offset_eV": null, "conduction_offset_eV": null, "work_of_separation_J_per_m2": 0.5, "shortest_distance_across_A": 3.33, "interface_dipole_eV": null, "alignment": null}, "standard_errors": {"valence_offset_eV": null, "conduction_offset_eV": null, "interface_dipole_eV": null}, "definitions": {"valence_offset_eV": "The film's valence edge less the substrate's.", "conduction_offset_eV": "The film's conduction edge less the substrate's.", "work_of_separation_J_per_m2": "The energy to part the interface into two relaxed slabs, with the film still strained.", "shortest_distance_across_A": "The shortest distance between an atom of the substrate and one of the film.", "interface_dipole_eV": "How far joining raises the film's levels against the substrate's, from where a common vacuum level puts them.", "standard_errors": "Rough allowances for tied endings, a field in a slab, charge in r²SCAN's bands or a semimetal's gap on the k-mesh. They aren't statistical, and leave out the method's own error."}, "search": ["the learned potential PET-MAD, with D3's dispersion, relaxed 32 placings, and has a work of separation of 0.67 J/m² for this one", "BiOI ends, before relaxing and in one cell of its face, in I, Bi at 1.8 Å", "Ca₂ZnN₂ ends, before relaxing and in one cell of its face, in CaN, Zn at 2.0 Å"], "other_endings": [], "bonding": "shortest distance across 3.33 Å (Ca–I, the film's atom first); contacts within 1.17 times their covalent radii and 0.7 Å of both atoms' shortest: Ca–I 6.3 per nm² at 3.33–3.39 Å", "structure": {"cell_A": [[7.99, 0.0, 0.0], [0.0, 7.99, 0.0], [0.0, 0.0, 56.0]], "symbols": "I Bi O O Bi I I Bi O O Bi I I Bi O O Bi I I Bi O O Bi I I Bi O O Bi I I Bi O O Bi I I Bi O O Bi I I Bi O O Bi I Ca N Zn N Ca Ca N Zn N Ca Ca N Zn N Ca Ca N Zn N Ca Ca N Zn N Ca Ca N Zn N Ca Ca N Zn N Ca Ca N Zn N Ca Ca N Zn N Ca Ca N Zn N Ca Ca N Zn N Ca Ca N Zn N Ca Ca N Zn N Ca Ca N Zn N Ca Ca N Zn N Ca Ca N Zn N Ca Ca N Zn N Ca Ca N Zn N Ca Ca N Zn N Ca Ca N Zn N Ca", "substrate_atoms": 48, "positions_from_the_learned_potential_A": [[2.0, 0.0, 7.26], [7.99, 1.99, 9.11], [7.99, 7.99, 10.33], [2.0, 2.0, 10.33], [2.0, 0.0, 11.55], [0.0, 2.0, 13.39], [2.0, 0.0, 16.5], [0.0, 2.0, 18.34], [0.0, 0.0, 19.6], [2.0, 1.99, 19.6], [2.0, 7.99, 20.75], [0.02, 2.01, 22.73], [2.0, 4.0, 7.26], [7.99, 5.99, 9.11], [7.99, 3.99, 10.33], [2.0, 5.99, 10.33], [2.0, 3.99, 11.55], [0.0, 5.99, 13.39], [2.0, 3.99, 16.5], [0.0, 5.99, 18.34], [0.0, 4.0, 19.6], [1.99, 5.99, 19.6], [2.0, 3.99, 20.76], [7.97, 6.01, 22.73], [5.99, 0.0, 7.26], [3.99, 1.99, 9.11], [3.99, 7.99, 10.33], [5.99, 2.0, 10.33], [5.99, 0.0, 11.55], [3.99, 2.0, 13.39], [5.99, 0.0, 16.5], [3.99, 2.0, 18.34], [4.0, 7.99, 19.6], [6.0, 1.99, 19.6], [5.99, 0.0, 20.76], [4.01, 1.97, 22.72], [5.99, 4.0, 7.26], [3.99, 5.99, 9.11], [3.99, 3.99, 10.33], [5.99, 5.99, 10.33], [5.99, 3.99, 11.55], [3.99, 5.99, 13.39], [5.99, 3.99, 16.5], [3.99, 5.99, 18.34], [3.99, 3.99, 19.6], [5.99, 5.99, 19.6], [5.99, 4.0, 20.76], [3.98, 5.98, 22.72], [5.91, 4.12, 48.74], [5.11, 1.72, 48.51], [5.11, 1.72, 46.68], [5.11, 1.72, 44.86], [5.91, 4.12, 44.66], [5.11, 1.72, 42.49], [4.31, 7.32, 42.28], [5.91, 4.12, 40.46], [5.9, 4.12, 38.63], [5.11, 1.72, 38.42], [5.91, 4.12, 36.23], [5.11, 1.72, 36.02], [5.11, 1.72, 34.2], [5.11, 1.72, 32.37], [5.91, 4.12, 32.16], [5.11, 1.72, 29.98], [4.31, 7.31, 29.81], [5.91, 4.12, 27.98], [5.91, 4.11, 26.17], [5.11, 1.71, 25.84], [7.51, 0.92, 48.74], [6.71, 6.52, 48.51], [6.71, 6.52, 46.68], [6.7, 6.51, 44.86], [7.5, 0.92, 44.66], [6.7, 6.52, 42.49], [5.91, 4.12, 42.28], [7.5, 0.92, 40.46], [7.5, 0.92, 38.63], [6.7, 6.52, 38.42], [7.5, 0.92, 36.23], [6.7, 6.52, 36.02], [6.7, 6.52, 34.2], [6.7, 6.52, 32.37], [7.5, 0.92, 32.16], [6.71, 6.52, 29.98], [5.91, 4.12, 29.8], [7.51, 0.91, 27.99], [7.5, 0.89, 26.18], [6.7, 6.5, 25.82], [2.72, 2.52, 48.74], [1.91, 0.13, 48.51], [1.91, 0.13, 46.68], [1.91, 0.12, 44.86], [2.71, 2.52, 44.66], [1.91, 0.12, 42.49], [1.11, 5.72, 42.28], [2.71, 2.52, 40.46], [2.71, 2.52, 38.63], [1.91, 0.12, 38.42], [2.71, 2.52, 36.23], [1.91, 0.12, 36.02], [1.91, 0.13, 34.2], [1.91, 0.12, 32.37], [2.71, 2.52, 32.16], [1.91, 0.12, 29.98], [1.11, 5.72, 29.82], [2.7, 2.52, 27.99], [2.68, 2.52, 26.18], [1.91, 0.12, 25.8], [4.31, 7.32, 48.74], [3.51, 4.92, 48.51], [3.51, 4.92, 46.68], [3.51, 4.92, 44.86], [4.31, 7.31, 44.66], [3.51, 4.92, 42.49], [2.71, 2.52, 42.28], [4.31, 7.32, 40.46], [4.31, 7.32, 38.63], [3.51, 4.92, 38.42], [4.31, 7.32, 36.23], [3.51, 4.92, 36.02], [3.51, 4.92, 34.2], [3.51, 4.92, 32.37], [4.31, 7.32, 32.16], [3.51, 4.92, 29.98], [2.71, 2.52, 29.81], [4.3, 7.32, 27.99], [4.3, 7.33, 26.18], [3.51, 4.91, 25.83], [1.12, 5.72, 48.74], [0.31, 3.32, 48.51], [0.32, 3.32, 46.68], [0.31, 3.32, 44.86], [1.11, 5.72, 44.66], [0.31, 3.32, 42.49], [7.5, 0.92, 42.28], [1.11, 5.72, 40.46], [1.11, 5.72, 38.63], [0.31, 3.32, 38.42], [1.11, 5.72, 36.23], [0.31, 3.32, 36.02], [0.31, 3.32, 34.2], [0.31, 3.32, 32.37], [1.11, 5.72, 32.16], [0.31, 3.32, 29.98], [7.51, 0.92, 29.82], [1.12, 5.72, 27.99], [1.13, 5.71, 26.18], [0.31, 3.32, 25.82]], "relaxed_positions_A": [[2.0, 0.0, 7.26], [7.99, 1.99, 9.11], [7.99, 7.99, 10.33], [2.0, 2.0, 10.33], [2.0, 0.0, 11.55], [0.0, 2.0, 13.39], [2.0, 0.0, 16.5], [0.0, 2.0, 18.34], [0.0, 0.0, 19.59], [2.0, 2.0, 19.59], [2.0, 7.99, 20.76], [0.03, 2.02, 22.73], [2.0, 4.0, 7.26], [7.99, 5.99, 9.11], [7.99, 3.99, 10.33], [2.0, 5.99, 10.33], [2.0, 3.99, 11.55], [0.0, 5.99, 13.39], [2.0, 3.99, 16.5], [0.0, 5.99, 18.34], [0.0, 4.0, 19.59], [1.99, 5.99, 19.59], [2.0, 3.99, 20.77], [7.96, 6.02, 22.74], [5.99, 0.0, 7.26], [3.99, 1.99, 9.11], [3.99, 7.99, 10.33], [5.99, 2.0, 10.33], [5.99, 0.0, 11.55], [3.99, 2.0, 13.39], [5.99, 0.0, 16.5], [3.99, 2.0, 18.34], [3.99, 7.99, 19.59], [6.0, 2.0, 19.59], [5.99, 0.0, 20.77], [4.01, 1.97, 22.72], [5.99, 4.0, 7.26], [3.99, 5.99, 9.11], [3.99, 3.99, 10.33], [5.99, 5.99, 10.33], [5.99, 3.99, 11.55], [3.99, 5.99, 13.39], [5.99, 3.99, 16.5], [3.99, 5.99, 18.34], [3.99, 3.99, 19.59], [5.99, 5.99, 19.59], [5.99, 4.0, 20.78], [3.97, 5.97, 22.72], [5.91, 4.12, 48.77], [5.11, 1.72, 48.53], [5.11, 1.72, 46.7], [5.11, 1.72, 44.88], [5.91, 4.12, 44.68], [5.11, 1.72, 42.52], [4.31, 7.31, 42.31], [5.91, 4.12, 40.48], [5.91, 4.12, 38.65], [5.11, 1.72, 38.44], [5.91, 4.12, 36.26], [5.11, 1.72, 36.05], [5.11, 1.72, 34.22], [5.11, 1.72, 32.4], [5.91, 4.12, 32.18], [5.11, 1.72, 30.0], [4.31, 7.31, 29.81], [5.91, 4.12, 27.98], [5.91, 4.11, 26.16], [5.11, 1.72, 25.86], [7.51, 0.92, 48.77], [6.71, 6.51, 48.53], [6.71, 6.51, 46.7], [6.71, 6.51, 44.88], [7.51, 0.92, 44.68], [6.71, 6.51, 42.52], [5.91, 4.12, 42.31], [7.5, 0.92, 40.48], [7.5, 0.92, 38.65], [6.71, 6.51, 38.44], [7.5, 0.92, 36.26], [6.71, 6.51, 36.05], [6.71, 6.51, 34.22], [6.7, 6.51, 32.4], [7.5, 0.92, 32.18], [6.71, 6.51, 30.0], [5.91, 4.12, 29.8], [7.51, 0.91, 27.99], [7.5, 0.9, 26.18], [6.71, 6.51, 25.85], [2.72, 2.52, 48.77], [1.91, 0.12, 48.53], [1.91, 0.12, 46.7], [1.91, 0.12, 44.88], [2.71, 2.52, 44.68], [1.91, 0.12, 42.52], [1.11, 5.71, 42.31], [2.71, 2.52, 40.48], [2.71, 2.52, 38.65], [1.91, 0.12, 38.44], [2.71, 2.52, 36.26], [1.91, 0.12, 36.05], [1.91, 0.12, 34.22], [1.91, 0.12, 32.4], [2.71, 2.52, 32.18], [1.91, 0.12, 30.0], [1.11, 5.71, 29.81], [2.7, 2.52, 27.98], [2.7, 2.52, 26.17], [1.91, 0.12, 25.83], [4.31, 7.31, 48.77], [3.51, 4.92, 48.53], [3.51, 4.92, 46.7], [3.51, 4.91, 44.88], [4.31, 7.31, 44.68], [3.51, 4.92, 42.52], [2.71, 2.52, 42.31], [4.31, 7.31, 40.48], [4.31, 7.31, 38.65], [3.51, 4.92, 38.44], [4.31, 7.31, 36.26], [3.51, 4.92, 36.05], [3.51, 4.92, 34.22], [3.51, 4.92, 32.4], [4.31, 7.31, 32.18], [3.51, 4.92, 30.0], [2.71, 2.52, 29.81], [4.31, 7.32, 27.99], [4.31, 7.32, 26.17], [3.51, 4.91, 25.86], [1.12, 5.71, 48.77], [0.32, 3.32, 48.53], [0.32, 3.32, 46.7], [0.31, 3.32, 44.88], [1.11, 5.71, 44.68], [0.31, 3.32, 42.52], [7.5, 0.92, 42.31], [1.11, 5.71, 40.48], [1.11, 5.71, 38.65], [0.31, 3.32, 38.44], [1.11, 5.71, 36.26], [0.31, 3.32, 36.05], [0.31, 3.32, 34.22], [0.31, 3.32, 32.4], [1.11, 5.71, 32.18], [0.31, 3.32, 30.0], [7.5, 0.92, 29.81], [1.12, 5.72, 27.99], [1.13, 5.71, 26.18], [0.31, 3.31, 25.85]], "largest_force_eV_per_A": 0.037}, "notes_on_the_results": {"warnings": ["The slab of BiOI carries a field. The values are less sure for that.", "The comparison with measurements had no search of the whole zone, and took every spin–orbit shift from r²SCAN, so it doesn't test how the edges of BiOI are found here."], "why_null": "Values of valence_offset_eV, conduction_offset_eV, interface_dipole_eV and alignment that aren't known to be sound are left out."}, "run_times": ["structure search with the learned potential PET-MAD and D3 (148 atoms): 232 s on 16 vCPUs (AMD EPYC).", "r²SCAN+rVV10 potentials and edges of a bulk crystal in our DFT code, 2 runs (5 to 6 atoms): 7 s each on 16 vCPUs (AMD EPYC, Intel Xeon).", "HSE06 band edges of a bulk crystal in our DFT code, 2 runs (5 to 6 atoms): 6 to 9 s each on 16 vCPUs (AMD EPYC, Intel Xeon).", "r²SCAN+rVV10 relaxation of a slab in our DFT code, 3 runs (48 to 148 atoms): 22 to 439 s each on 16 vCPUs (Intel Xeon).", "r²SCAN+rVV10 single point of a slab in our DFT code, 3 runs (48 to 148 atoms): 66 to 656 s each on 16 vCPUs (Intel Xeon).", "HSE06 band edges of BiOI, at listed points and over the zone, in our DFT code (6 atoms): 17 s on 16 vCPUs (Intel Xeon).", "HSE06 band edges of BiOI over the zone, without and with spin–orbit coupling, each started from r²SCAN, in our DFT code (6 atoms): 41 s on 16 vCPUs (Intel Xeon).", "HSE06 band edges of Ca₂ZnN₂, at listed points and over the zone, in our DFT code (5 atoms): 12 s on 16 vCPUs (AMD EPYC)."]}